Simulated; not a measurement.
{"subject": "Diffusion of B in place of Si, with one Si vacancy, along the (114)[1-10] symmetric tilt boundary of MoSi2 (C11b)", "series": ["Vacancies, alone or with a guest, diffusing along the (114)[1-10] symmetric tilt boundary of MoSi2 (C11b), in which the moving element changes", "Diffusion of B in place of Si, with one Si vacancy, along grain boundaries of MoSi2 (C11b), in which the boundary changes"], "method": "Plane-wave PAW r²SCAN, at a cutoff of 450 eV, with no spin–orbit coupling, zero-point energy, tunnelling or entropy. The periodic cell has 144 sites and one defect, 9.1 Å from its images. Its size is fixed, as are the atoms at its second boundary, 12.0 Å away. The perfect crystal's cell has 81 sites, and meshes that are about as dense. The perfect crystal's lowest form was also relaxed in r²SCAN in a cell of 432 sites. That changes its lowest energy by -0.71 eV in r²SCAN, -0.61 eV in PBEsol and -0.59 eV in RPBE, and the segregation energies count from there. The perfect crystal's barriers are still the smaller cell's. A learned potential proposed the defect's forms and the hops between them, some of several atoms at once, within about 4.5 Å of the boundary. An optimiser of ours then relaxed on r²SCAN's forces the forms that might be lowest, and the forms and saddles of the lowest routes, aiming at 0.03 eV/Å, on 4 k-points and with a Gaussian smearing of 0.25 eV. Those runs had no spin. It passed by those of the host's hops that the potential, corrected by the case's DFT results, put about 0.3 eV or more under their route's top. For some lesser hop it found only a path that stays under the route's top, and no saddle. Hops in which atoms pass from site to site in a ring round the cell, or that take an antisite about half its width from the rest of the defect, were left out. Each relaxed hop was traced from end to end, in steps that move no atom by more than about 1 Å, so a short one may have no points but its ends and its top. No frequencies were calculated. Each energy is a single point on 29 k-points, with a search for lower electronic states, extrapolated from a smearing of 0.15 eV. There the program solves a few k-points and interpolates to the rest, and the search's trials take a coarser mesh. The other methods are such single points on r²SCAN's deciding structures, on 29 k-points, scaled to their own volume of MoSi2: PBEsol (300 eV, lengths × 0.9978) and RPBE (300 eV, lengths × 1.0101). Lengths, charges and moments are r²SCAN's. A route is a chain of hops that carries B on without end, at least partly along the named direction, and its migration barrier is its highest point over that defect's lowest form. A guest and its vacancy or extra atom travel together, within about half the cell's width, so routes on which they part are left out. Of the host's atoms only Si was sent from site to site, so forms and routes with antisites weren't sought, though any that turned up count. They could raise or lower the barrier. Each migration barrier counts from the lowest state in its own cell, so where the boundary binds the mover it can have a higher one than the crystal and still carry more.", "known_errors": "In random cases without a gap, a second search, twice as hard and on another potential, changed the easiest direction's value by 0.03 eV on average (2% of the mean value), and by over 0.1 eV in 4 of 32, and the other direction's by 0.02 eV on average (1% of the mean value), and by over 0.1 eV in 3 of 32. In tests, mostly of metals' grain boundaries, a new search in a cell of about twice the area changed the easiest direction's value by 0.15 eV on average (8% of the mean value), and by over 0.1 eV in 7 of 12, and the other direction's by 0.13 eV on average (6% of the mean value), and by over 0.1 eV in 3 of 11. One ordered boundary or interface at 0 K isn't a real one, which is more disordered and has many routes. In MoSi2 and WSi2 a defect's energy can converge slowly with the cell's size. So a weak binding's sign may differ at a lower coverage. ", "lab_check": "Too few measurements could be compared to pass or fail our migration barriers in conducting compounds. The mean error of r²SCAN was 1.56 eV for 3 loosely measured activation energies of guests in films of TiN (205% of their size, with all of ours too high). Such measurements disagree widely, and a film may have open gaps between its grains.", "clean_boundary": {"method": "r²SCAN", "crystal": "C11b", "disorientation_deg": 81.73, "energy_J_m2": 1.927, "excess_volume_A": 0.18, "work_of_separation_J_m2": 3.55, "roomiest_hole_radius_A": 2.0, "roomiest_hole_radius_in_the_bulk_A": 1.73, "repeat_in_coincidence_cells": 1, "found_by": "A search of 1,201 trials on interatomic potentials, ranked by the learned PET-MAD, varied the grains' slide, the boundary's number of atoms and its repeat, at the crystal's composition. r²SCAN relaxed the lowest candidates, and this is the lowest of those that ended soundly, or the simplest that ties with it."}, "in_the_perfect_crystal": [{"defect": "B in place of Si, with one Si vacancy", "searched": {"PET-MAD": {"starts": 42, "forms": 14, "paths": 50}, "r²SCAN": {"forms": 12, "paths": 2, "further_tops_looked_at": 2}}, "forms": [{"form": "A", "B": {"neighbours_A": {"Mo": [2.38, 2.51, 2.51, 2.57, 2.77], "Si": [2.41, 2.56, 2.61, 2.61, 2.66]}, "next_atom_beyond_those_A": 3.16, "Voronoi_volume_A3": 12.6, "from_the_nearest_Si_site_A": 0.15, "Bader_charge_e": -0.57}, "emptiest_Si_site_before_it_was_emptied": {"neighbours_A": {"Si": [2.58, 2.63, 2.63, 2.63, 2.63, 3.2, 3.2, 3.2, 3.2], "Mo": [2.6, 2.6, 2.6, 2.6, 2.62]}, "next_atom_beyond_those_A": 4.11, "Voronoi_volume_A3": 13.4}, "nearest_atom_to_that_site_now_A": 2.47, "B_to_that_A": 5.08, "over_the_lowest_form_eV": {"r²SCAN": 0.0}}, {"form": "B", "B": {"neighbours_A": {"Si": [2.4, 2.61, 2.61, 2.62, 2.62], "Mo": [2.5, 2.51, 2.51, 2.51, 2.76]}, "next_atom_beyond_those_A": 3.19, "Voronoi_volume_A3": 12.6, "from_the_nearest_Si_site_A": 0.14, "Bader_charge_e": -0.56}, "emptiest_Si_site_before_it_was_emptied": {"neighbours_A": {"Si": [2.58, 2.63, 2.63, 2.63, 2.63, 3.2, 3.2, 3.2, 3.2], "Mo": [2.6, 2.6, 2.6, 2.6, 2.62]}, "next_atom_beyond_those_A": 4.11, "Voronoi_volume_A3": 13.4}, "nearest_atom_to_that_site_now_A": 2.46, "B_to_that_A": 6.31, "over_the_lowest_form_eV": {"r²SCAN": 0.04}}, {"form": "C", "B": {"neighbours_A": {"Mo": [2.37, 2.52, 2.52, 2.7, 2.76], "Si": [2.43, 2.44, 2.53, 2.54]}, "next_atom_beyond_those_A": 3.08, "Voronoi_volume_A3": 13.5, "from_the_nearest_Si_site_A": 0.21, "Bader_charge_e": -0.6}, "emptiest_Si_site_before_it_was_emptied": {"neighbours_A": {"Si": [2.58, 2.63, 2.63, 2.63, 2.63, 3.2, 3.2, 3.2, 3.2], "Mo": [2.6, 2.6, 2.6, 2.6, 2.62]}, "next_atom_beyond_those_A": 4.11, "Voronoi_volume_A3": 13.4}, "nearest_atom_to_that_site_now_A": 2.47, "B_to_that_A": 2.84, "over_the_lowest_form_eV": {"r²SCAN": 0.08}}, {"form": "D", "B": {"neighbours_A": {"Si": [2.46, 2.59, 2.59, 2.59, 2.59, 3.19, 3.19, 3.19, 3.19], "Mo": [2.55, 2.55, 2.55, 2.55, 2.58]}, "next_atom_beyond_those_A": 4.06, "Voronoi_volume_A3": 12.7, "from_the_nearest_Si_site_A": 0.07, "Bader_charge_e": -0.53}, "emptiest_Si_site_before_it_was_emptied": {"neighbours_A": {"Si": [2.58, 2.63, 2.63, 2.63, 2.63, 3.2, 3.2, 3.2, 3.2], "Mo": [2.6, 2.6, 2.6, 2.6, 2.62]}, "next_atom_beyond_those_A": 4.11, "Voronoi_volume_A3": 13.4}, "nearest_atom_to_that_site_now_A": 2.47, "B_to_that_A": 5.31, "over_the_lowest_form_eV": {"r²SCAN": 0.09}}, {"form": "E", "B": {"neighbours_A": {"Si": [2.39, 2.46, 2.46, 2.7, 2.7], "Mo": [2.44, 2.44, 2.62, 2.62, 2.77]}, "next_atom_beyond_those_A": 3.2, "Voronoi_volume_A3": 12.7, "from_the_nearest_Si_site_A": 0.2, "Bader_charge_e": -0.61}, "emptiest_Si_site_before_it_was_emptied": {"neighbours_A": {"Si": [2.58, 2.63, 2.63, 2.63, 2.63, 3.2, 3.2, 3.2, 3.2], "Mo": [2.6, 2.6, 2.6, 2.6, 2.62]}, "next_atom_beyond_those_A": 4.11, "Voronoi_volume_A3": 13.4}, "nearest_atom_to_that_site_now_A": 2.46, "B_to_that_A": 3.06, "over_the_lowest_form_eV": {"r²SCAN": 0.1}}, {"form": "F", "B": {"neighbours_A": {"Si": [1.94, 1.94]}, "next_atom_beyond_those_A": 2.35, "Voronoi_volume_A3": 14.6, "from_the_nearest_Si_site_A": 1.64, "Bader_charge_e": -1.54}, "emptiest_Si_site_before_it_was_emptied": {"neighbours_A": {"Si": [2.58, 2.63, 2.63, 2.63, 2.63, 3.2, 3.2, 3.2, 3.2], "Mo": [2.6, 2.6, 2.6, 2.6, 2.62]}, "next_atom_beyond_those_A": 4.11, "Voronoi_volume_A3": 13.4}, "nearest_atom_to_that_site_now_A": 1.68, "B_to_that_A": 1.68, "over_the_lowest_form_eV": {"r²SCAN": 0.24}}], "main_hops": [{"hop": 1, "between_forms": ["E", "F"], "atoms_that_move_A": [["B", 1.59]], "B_at_the_top": {"neighbours_A": {"Si": [1.98, 1.98], "Mo": [2.34, 2.34, 2.52]}, "next_atom_beyond_those_A": 2.99, "Voronoi_volume_A3": 14.4, "Bader_charge_e": -1.37}, "top_over_its_two_ends_eV": {"r²SCAN": [0.14, 0.0]}, "top_over_the_lowest_form_eV": {"r²SCAN": 0.24}}, {"hop": 2, "between_forms": ["C", "E"], "atoms_that_move_A": [["Si", 2.44]], "Si_at_the_top": {"neighbours_A": {"Mo": [2.36, 2.45, 2.69], "Si": [2.39, 2.73, 2.86], "B": [2.6]}, "next_atom_beyond_those_A": 3.0, "Voronoi_volume_A3": 16.2, "Bader_charge_e": 0.07}, "top_over_its_two_ends_eV": {"r²SCAN": [0.54, 0.52]}, "top_over_the_lowest_form_eV": {"r²SCAN": 0.61}}], "lowest_route_in_any_direction": {"hops_in_a_repeat": 6, "repeat_A": 3.2, "highest_hop": 2, "migration_barrier_eV": {"r²SCAN": 0.61, "PBEsol": 0.61, "RPBE": 0.55}}}], "at_the_boundary": [{"defect": "B in place of Si, with one Si vacancy", "searched": {"PET-MAD": {"starts": 292, "forms": 350, "paths": 584}, "r²SCAN": {"forms": 36, "paths": 16, "further_tops_looked_at": 13}}, "forms": [{"form": "A", "B": {"height_A": 0.28, "neighbours_A": {"Si": [2.03, 2.05, 2.07]}, "next_atom_beyond_those_A": 2.41, "Voronoi_volume_A3": 11.4, "from_the_nearest_Si_site_A": 0.7, "Bader_charge_e": -1.58}, "emptiest_Si_site_before_it_was_emptied": {"height_A": 0.24, "neighbours_A": {"Si": [2.28, 2.34, 2.5, 2.51, 2.7], "Mo": [2.46, 2.52, 2.66]}, "next_atom_beyond_those_A": 2.99, "Voronoi_volume_A3": 13.2}, "nearest_atom_to_that_site_now_A": 1.98, "B_to_that_A": 4.15, "over_the_lowest_form_eV": {"r²SCAN": 0.0}}, {"form": "B", "B": {"height_A": 0.28, "neighbours_A": {"Si": [2.0, 2.01, 2.03, 2.39], "Mo": [2.43, 2.52, 2.6]}, "next_atom_beyond_those_A": 3.12, "Voronoi_volume_A3": 11.3, "from_the_nearest_Si_site_A": 1.81, "Bader_charge_e": -1.85}, "emptiest_Si_site_before_it_was_emptied": {"height_A": 0.24, "neighbours_A": {"Si": [2.28, 2.34, 2.5, 2.51, 2.7], "Mo": [2.46, 2.52, 2.66]}, "next_atom_beyond_those_A": 2.99, "Voronoi_volume_A3": 13.2}, "nearest_atom_to_that_site_now_A": 2.03, "B_to_that_A": 2.49, "over_the_lowest_form_eV": {"r²SCAN": 0.03}}, {"form": "C", "B": {"height_A": 0.25, "neighbours_A": {"Si": [2.02, 2.06, 2.06]}, "next_atom_beyond_those_A": 2.4, "Voronoi_volume_A3": 11.6, "from_the_nearest_Si_site_A": 0.61, "Bader_charge_e": -1.59}, "emptiest_Si_site_before_it_was_emptied": {"height_A": 0.24, "neighbours_A": {"Si": [2.28, 2.34, 2.5, 2.51, 2.7], "Mo": [2.46, 2.52, 2.66]}, "next_atom_beyond_those_A": 2.99, "Voronoi_volume_A3": 13.2}, "nearest_atom_to_that_site_now_A": 2.01, "B_to_that_A": 4.87, "over_the_lowest_form_eV": {"r²SCAN": 0.05}}, {"form": "D", "B": {"height_A": 0.23, "neighbours_A": {"Si": [2.02, 2.07, 2.07]}, "next_atom_beyond_those_A": 2.41, "Voronoi_volume_A3": 11.6, "from_the_nearest_Si_site_A": 0.59, "Bader_charge_e": -1.56}, "emptiest_Si_site_before_it_was_emptied": {"height_A": 0.24, "neighbours_A": {"Si": [2.28, 2.34, 2.5, 2.51, 2.7], "Mo": [2.46, 2.52, 2.66]}, "next_atom_beyond_those_A": 2.99, "Voronoi_volume_A3": 13.2}, "nearest_atom_to_that_site_now_A": 1.59, "B_to_that_A": 4.86, "host_atoms_well_off_their_sites": 2, "over_the_lowest_form_eV": {"r²SCAN": 0.07}}, {"form": "E", "B": {"height_A": 0.47, "neighbours_A": {"Si": [2.14, 2.17, 2.35, 2.57], "Mo": [2.25, 2.34, 2.39]}, "next_atom_beyond_those_A": 2.99, "Voronoi_volume_A3": 11.4, "from_the_nearest_Si_site_A": 0.69, "Bader_charge_e": -0.93}, "emptiest_Si_site_before_it_was_emptied": {"height_A": 0.24, "neighbours_A": {"Si": [2.28, 2.34, 2.5, 2.51, 2.7], "Mo": [2.46, 2.52, 2.66]}, "next_atom_beyond_those_A": 2.99, "Voronoi_volume_A3": 13.2}, "nearest_atom_to_that_site_now_A": 1.97, "B_to_that_A": 5.18, "over_the_lowest_form_eV": {"r²SCAN": 0.28}}, {"form": "F", "B": {"height_A": 0.63, "neighbours_A": {"Si": [1.92, 2.04], "Mo": [2.24, 2.28, 2.36, 2.56]}, "next_atom_beyond_those_A": 2.92, "Voronoi_volume_A3": 11.5, "from_the_nearest_Si_site_A": 1.73, "Bader_charge_e": -1.46}, "emptiest_Si_site_before_it_was_emptied": {"height_A": 0.24, "neighbours_A": {"Si": [2.28, 2.34, 2.5, 2.51, 2.7], "Mo": [2.46, 2.52, 2.66]}, "next_atom_beyond_those_A": 2.99, "Voronoi_volume_A3": 13.2}, "nearest_atom_to_that_site_now_A": 1.96, "B_to_that_A": 3.63, "over_the_lowest_form_eV": {"r²SCAN": 0.4}}, {"form": "G", "B": {"height_A": 0.36, "neighbours_A": {"Si": [1.99, 2.03, 2.1]}, "next_atom_beyond_those_A": 2.37, "Voronoi_volume_A3": 10.6, "from_the_nearest_Si_site_A": 0.73, "Bader_charge_e": -1.69}, "emptiest_Si_site_before_it_was_emptied": {"height_A": 0.24, "neighbours_A": {"Si": [2.28, 2.34, 2.5, 2.51, 2.7], "Mo": [2.46, 2.52, 2.66]}, "next_atom_beyond_those_A": 2.99, "Voronoi_volume_A3": 13.2}, "nearest_atom_to_that_site_now_A": 1.54, "B_to_that_A": 4.91, "host_atoms_well_off_their_sites": 3, "over_the_lowest_form_eV": {"r²SCAN": 1.45}}, {"form": "H", "B": {"height_A": 0.26, "neighbours_A": {"Si": [2.03, 2.05, 2.06]}, "next_atom_beyond_those_A": 2.39, "Voronoi_volume_A3": 11.7, "from_the_nearest_Si_site_A": 0.63, "Bader_charge_e": -1.58}, "emptiest_Si_site_before_it_was_emptied": {"height_A": 3.01, "neighbours_A": {"Mo": [2.57, 2.6, 2.61, 2.63, 2.68], "Si": [2.57, 2.63, 2.63, 2.63, 2.64, 3.11, 3.15, 3.18, 3.2]}, "next_atom_beyond_those_A": 4.08, "Voronoi_volume_A3": 13.4}, "nearest_atom_to_that_site_now_A": 2.25, "B_to_that_A": 4.62, "over_the_lowest_form_eV": {"r²SCAN": 2.07}}, {"form": "I", "B": {"height_A": 0.18, "neighbours_A": {"Si": [2.03, 2.08, 2.09]}, "next_atom_beyond_those_A": 2.37, "Voronoi_volume_A3": 11.9, "from_the_nearest_Si_site_A": 0.51, "Bader_charge_e": -1.48}, "emptiest_Si_site_before_it_was_emptied": {"height_A": 3.01, "neighbours_A": {"Mo": [2.57, 2.6, 2.61, 2.63, 2.68], "Si": [2.57, 2.63, 2.63, 2.63, 2.64, 3.11, 3.15, 3.18, 3.2]}, "next_atom_beyond_those_A": 4.08, "Voronoi_volume_A3": 13.4}, "nearest_atom_to_that_site_now_A": 2.29, "B_to_that_A": 5.26, "over_the_lowest_form_eV": {"r²SCAN": 2.15}}], "main_hops": [{"hop": 1, "between_forms": ["F", "A"], "atoms_that_move_A": [["B", 1.67]], "B_at_the_top": {"height_A": 0.64, "neighbours_A": {"Si": [1.91, 2.05]}, "next_atom_beyond_those_A": 2.25, "Voronoi_volume_A3": 11.5, "Bader_charge_e": -1.46}, "top": "A saddle that converged only to 0.10 eV/Å.", "top_over_its_two_ends_eV": {"r²SCAN": [0.61, 1.01]}, "top_over_the_lowest_form_eV": {"r²SCAN": 1.01}}, {"hop": 2, "between_forms": ["one that isn't listed", "G"], "atoms_that_move_A": [["Si", 1.48], ["Si", 1.09]], "Si_at_the_top": {"height_A": 0.24, "neighbours_A": {"B": [1.99]}, "next_atom_beyond_those_A": 2.49, "Voronoi_volume_A3": 14.4, "Bader_charge_e": 0.39}, "top": "Its higher end, as no barrier was found between the two.", "top_over_the_lowest_form_eV": {"r²SCAN": 1.45}}, {"hop": 3, "between_forms": ["G", "C"], "atoms_that_move_A": [["Si", 1.71], ["Si", 1.37], ["Si", 0.93]], "Si_at_the_top": {"height_A": 1.2, "neighbours_A": {"Si": [2.34, 2.41, 2.84], "B": [2.42], "Mo": [2.43, 2.53, 2.7, 2.89]}, "next_atom_beyond_those_A": 3.0, "Voronoi_volume_A3": 14.3, "Bader_charge_e": 0.01}, "top_over_its_two_ends_eV": {"r²SCAN": [0.05, 1.44]}, "top_over_the_lowest_form_eV": {"r²SCAN": 1.49}}, {"hop": 4, "between_forms": ["E", "H"], "atoms_that_move_A": [["Si", 2.22], ["Si", 1.9], ["B", 1.24]], "B_at_the_top": {"height_A": 0.26, "neighbours_A": {"Si": [2.02, 2.05, 2.06]}, "next_atom_beyond_those_A": 2.4, "Voronoi_volume_A3": 11.5, "Bader_charge_e": -1.59}, "top_over_its_two_ends_eV": {"r²SCAN": [2.24, 0.45]}, "top_over_the_lowest_form_eV": {"r²SCAN": 2.52}}, {"hop": 5, "between_forms": ["C", "I"], "atoms_that_move_A": [["Si", 2.26], ["Si", 1.94]], "Si_at_the_top": {"height_A": 1.61, "neighbours_A": {"Si": [2.26], "Mo": [2.37, 2.43, 2.47, 2.47]}, "next_atom_beyond_those_A": 3.08, "Voronoi_volume_A3": 16.0, "Bader_charge_e": 0.03}, "top_over_its_two_ends_eV": {"r²SCAN": [2.5, 0.4]}, "top_over_the_lowest_form_eV": {"r²SCAN": 2.55}}, {"hop": 6, "between_forms": ["one that isn't listed", "H"], "atoms_that_move_A": [["Si", 2.43]], "Si_at_the_top": {"height_A": 3.78, "neighbours_A": {"Si": [2.38, 2.44, 2.59], "Mo": [2.38, 2.43]}, "next_atom_beyond_those_A": 2.86, "Voronoi_volume_A3": 16.1, "Bader_charge_e": 0.0}, "top_over_the_lowest_form_eV": {"r²SCAN": 2.56}}, {"hop": 7, "between_forms": ["A", "I"], "atoms_that_move_A": [["Si", 2.47], ["Si", 2.24]], "Si_at_the_top": {"height_A": 2.75, "neighbours_A": {"Mo": [2.35, 2.44], "Si": [2.53, 2.59, 2.62, 2.67, 2.7]}, "next_atom_beyond_those_A": 2.98, "Voronoi_volume_A3": 15.5, "Bader_charge_e": 0.08}, "top_over_its_two_ends_eV": {"r²SCAN": [2.59, 0.44]}, "top_over_the_lowest_form_eV": {"r²SCAN": 2.59}}], "lowest_route_along_[1-10]": {"hops_in_a_repeat": 8, "repeat_A": {"[1-10]": 4.53, "[22-1]": 0.0}, "highest_hop": 3, "migration_barrier_eV": {"r²SCAN": 1.49, "PBEsol": 1.43, "RPBE": 1.33}}, "lowest_route_along_[22-1]": {"hops_in_a_repeat": 14, "repeat_A": {"[1-10]": 2.26, "[22-1]": 5.98}, "highest_hop": 7, "migration_barrier_eV": {"r²SCAN": 2.59, "PBEsol": 2.72, "RPBE": 2.44}}}], "result": {"in the perfect crystal": {"migration_barrier_eV": {"r²SCAN": 0.61, "PBEsol": 0.61, "RPBE": 0.55}}, "along [1-10]": {"migration_barrier_eV": {"r²SCAN": 1.49, "PBEsol": 1.43, "RPBE": 1.33}}, "along [22-1]": {"migration_barrier_eV": {"r²SCAN": 2.59, "PBEsol": 2.72, "RPBE": 2.44}}, "segregation_energy_eV_negative_if_bound": {"r²SCAN": -3.44, "PBEsol": -3.4, "RPBE": -3.17}, "easiest_top_over_the_lowest_state_in_the_perfect_crystal_eV": {"r²SCAN": -1.95, "PBEsol": -1.97, "RPBE": -1.84}, "easiest_direction_less_the_perfect_crystal_eV": {"r²SCAN": 0.88, "PBEsol": 0.82, "RPBE": 0.78}, "agreement": "The methods agree on the sign. In r²SCAN, PBEsol and RPBE the migration barrier is higher along the boundary. They span 0.10 eV, or 11% of the largest.", "with_the_segregation_energy_counted": {"about": "That difference plus the segregation energy is the change in the activation energy of the flux that this defect carries, while it's dilute and in equilibrium with the perfect crystal. A strongly bound one soon fills its sites, and then gains less. Another defect may carry more.", "easiest_direction_less_the_perfect_crystal_eV": {"r²SCAN": -2.56, "PBEsol": -2.58, "RPBE": -2.39}, "agreement": "The methods agree on the sign. In r²SCAN, PBEsol and RPBE that flux has a lower activation energy along the boundary. They span 0.19 eV, or 7% of the largest."}, "log10_rates": {"about": "The common logarithm of (kT/h) exp(−E/kT), per second, with that migration barrier as E. The prefactor is assumed, and entropies and correlation are left out, so it may be off by a few powers of ten. It's for a defect that is already there.", "at_100_C": {"easiest direction": {"r²SCAN": -7.2, "PBEsol": -6.4, "RPBE": -5.1, "spread": 2.1}, "perfect crystal": {"r²SCAN": 4.7, "PBEsol": 4.7, "RPBE": 5.5, "spread": 0.8}}, "at_400_C": {"easiest direction": {"r²SCAN": 2.0, "PBEsol": 2.4, "RPBE": 3.2, "spread": 1.2}, "perfect crystal": {"r²SCAN": 8.6, "PBEsol": 8.6, "RPBE": 9.0, "spread": 0.4}}}}, "structures": {"of": "B in place of Si, with one Si vacancy, at the boundary, relaxed in r²SCAN", "cell_A": [[6.792, -5.9819, 0.0], [6.792, 5.9819, 0.0], [0.0, 0.0, 24.0344]], "boundary_at_z_A": 12.02, "symbols": "Mo Mo Mo Mo Mo Mo Si Si Si Si Si Si Si Si Si Si Si Si Si Si Si Si Si Si Mo Mo Mo Mo Mo Mo Mo Mo Mo Mo Mo Mo Mo Mo Mo Mo Mo Mo Mo Mo Mo Mo Mo Mo Mo Mo Mo Mo Mo Mo Mo Mo Mo Mo Mo Mo Mo Mo Mo Mo Mo Mo Si Si Si Si Si Si Si Si Si Si Si Si Si Si Si Si Si Si Si Si Si Si Si Si Si Si Si Si Si Si Si Si Si Si Si Si Si Si Si Si Si Si Si Si Si Si Si Si Si Si Si Si Si Si Si Si Si Si Si Si Si Si Si Si Si Si Si Si Si Si Si Si Si Si Si Si B", "lowest_form_A": [[0.06, 5.03, 0.49], [-0.24, 0.86, 22.92], [4.58, 5.03, 0.49], [4.29, 0.86, 22.92], [9.11, 5.03, 0.49], [8.82, 0.86, 22.92], [0.8, 2.63, 0.24], [2.66, 1.52, 0.98], [2.45, 4.25, 1.65], [2.05, 0.12, 22.04], [-0.24, 3.44, 22.35], [2.27, 4.42, 23.31], [5.33, 2.63, 0.24], [7.18, 1.52, 0.98], [6.98, 4.25, 1.65], [6.58, 0.12, 22.04], [4.29, 3.44, 22.35], [6.79, 4.42, 23.31], [9.86, 2.63, 0.24], [11.71, 1.52, 0.98], [11.51, 4.25, 1.65], [11.11, 0.12, 22.04], [8.82, 3.44, 22.35], [11.32, 4.42, 23.31], [0.22, 0.77, 2.07], [2.44, 2.5, 3.53], [0.17, 4.2, 5.01], [-2.11, 5.91, 6.5], [2.4, 1.64, 8.0], [0.1, 3.34, 9.48], [2.33, 5.04, 10.99], [2.21, 0.99, 12.49], [2.09, 5.24, 14.09], [-0.14, 3.47, 15.49], [2.11, 1.78, 16.98], [4.36, 0.06, 18.47], [-0.18, 4.34, 19.97], [2.08, 2.64, 21.42], [4.75, 0.77, 2.07], [6.96, 2.5, 3.53], [4.7, 4.2, 5.01], [2.41, 5.91, 6.51], [6.92, 1.62, 7.99], [4.67, 3.33, 9.43], [7.02, 5.09, 10.95], [6.76, 0.93, 12.51], [6.66, 5.19, 14.04], [4.39, 3.48, 15.53], [6.64, 1.78, 17.0], [8.89, 0.06, 18.48], [4.35, 4.34, 19.98], [6.61, 2.64, 21.42], [9.28, 0.77, 2.07], [11.49, 2.5, 3.53], [9.22, 4.2, 5.0], [6.95, 5.92, 6.5], [11.46, 1.63, 8.01], [9.17, 3.31, 9.4], [11.38, 5.09, 10.99], [11.27, 0.86, 12.51], [11.2, 5.21, 14.04], [8.93, 3.48, 15.47], [11.17, 1.78, 16.98], [13.42, 0.06, 18.47], [8.88, 4.34, 19.97], [11.14, 2.64, 21.42], [0.15, 3.34, 2.57], [0.19, 5.93, 3.02], [2.44, 5.07, 4.07], [0.16, 1.64, 4.51], [2.42, 0.78, 5.53], [2.42, 3.35, 6.0], [0.14, 2.5, 7.05], [0.13, 5.07, 7.51], [2.39, 4.2, 8.52], [0.13, 0.78, 8.94], [0.06, 5.86, 10.08], [2.47, 2.54, 10.42], [-0.14, 1.53, 11.29], [-0.15, 4.39, 12.86], [-0.1, 1.74, 13.63], [2.13, 2.67, 14.49], [2.14, 0.04, 14.97], [-0.14, 0.9, 16.02], [2.11, 4.34, 16.47], [-0.16, 5.2, 17.49], [-0.16, 2.63, 17.95], [2.09, 3.47, 19.0], [2.09, 0.9, 19.46], [-0.18, 1.75, 20.47], [2.07, 5.2, 20.92], [4.68, 3.34, 2.57], [4.72, 5.93, 3.03], [6.96, 5.07, 4.07], [4.69, 1.64, 4.51], [6.95, 0.77, 5.53], [6.95, 3.34, 6.0], [4.68, 2.5, 7.04], [4.67, 5.07, 7.51], [6.93, 4.22, 8.51], [4.66, 0.75, 8.95], [4.62, 5.83, 10.06], [6.99, 2.5, 10.38], [4.52, 1.56, 11.32], [6.03, 3.33, 12.36], [4.11, 4.44, 12.92], [4.37, 1.72, 13.68], [6.71, 2.62, 14.57], [6.64, 0.04, 15.0], [4.38, 0.89, 16.04], [6.65, 4.34, 16.47], [4.37, 5.2, 17.5], [4.36, 2.63, 17.97], [6.62, 3.47, 19.0], [6.62, 0.9, 19.47], [4.34, 1.75, 20.48], [6.6, 5.2, 20.91], [9.21, 3.34, 2.57], [9.25, 5.93, 3.02], [11.49, 5.07, 4.07], [9.22, 1.64, 4.51], [11.48, 0.78, 5.55], [11.48, 3.35, 6.01], [9.2, 2.49, 7.02], [9.2, 5.06, 7.49], [11.45, 4.2, 8.55], [9.18, 0.75, 8.96], [9.2, 5.86, 10.01], [11.34, 2.6, 10.56], [9.1, 1.57, 11.32], [9.01, 4.51, 12.79], [8.99, 1.75, 13.62], [11.21, 2.67, 14.43], [11.2, 0.04, 15.0], [8.92, 0.91, 16.03], [11.18, 4.33, 16.44], [8.9, 5.2, 17.48], [8.9, 2.63, 17.96], [11.15, 3.47, 18.99], [11.14, 0.91, 19.46], [8.87, 1.75, 20.47], [11.12, 5.2, 20.91], [1.05, 3.14, 11.74]], "top_of_the_easiest_route_A": [[0.06, 5.03, 0.49], [-0.24, 0.86, 22.92], [4.58, 5.03, 0.49], [4.29, 0.86, 22.92], [9.11, 5.03, 0.49], [8.82, 0.86, 22.92], [0.8, 2.63, 0.24], [2.66, 1.52, 0.98], [2.45, 4.25, 1.65], [2.05, 0.12, 22.04], [-0.24, 3.44, 22.35], [2.27, 4.42, 23.31], [5.33, 2.63, 0.24], [7.18, 1.52, 0.98], [6.98, 4.25, 1.65], [6.58, 0.12, 22.04], [4.29, 3.44, 22.35], [6.79, 4.42, 23.31], [9.86, 2.63, 0.24], [11.71, 1.52, 0.98], [11.51, 4.25, 1.65], [11.11, 0.12, 22.04], [8.82, 3.44, 22.35], [11.32, 4.42, 23.31], [0.23, 0.77, 2.07], [2.45, 2.5, 3.52], [0.19, 4.2, 5.01], [-2.09, 5.91, 6.49], [2.44, 1.63, 7.98], [0.17, 3.33, 9.44], [2.41, 5.0, 11.0], [2.33, 0.93, 12.42], [2.06, 5.3, 14.1], [-0.19, 3.51, 15.54], [2.08, 1.75, 17.02], [4.35, 0.06, 18.47], [-0.19, 4.34, 19.99], [2.08, 2.64, 21.43], [4.76, 0.77, 2.07], [6.98, 2.5, 3.53], [4.72, 4.2, 5.01], [2.44, 5.91, 6.5], [6.96, 1.63, 8.01], [4.68, 3.35, 9.46], [6.94, 5.11, 10.95], [6.78, 0.83, 12.51], [6.61, 5.26, 14.01], [4.4, 3.46, 15.52], [6.62, 1.78, 16.99], [8.87, 0.05, 18.48], [4.34, 4.34, 19.98], [6.6, 2.64, 21.42], [9.29, 0.77, 2.07], [11.51, 2.5, 3.53], [9.24, 4.2, 5.01], [6.97, 5.91, 6.5], [11.48, 1.63, 7.98], [9.21, 3.32, 9.44], [11.52, 5.09, 10.94], [11.23, 0.87, 12.44], [11.18, 5.13, 14.01], [8.91, 3.48, 15.52], [11.14, 1.77, 17.0], [13.39, 0.06, 18.48], [8.86, 4.34, 19.98], [11.13, 2.64, 21.43], [0.16, 3.34, 2.57], [0.2, 5.93, 3.02], [2.45, 5.07, 4.07], [0.18, 1.64, 4.51], [2.44, 0.77, 5.52], [2.44, 3.34, 5.99], [0.18, 2.49, 7.03], [0.17, 5.07, 7.5], [2.44, 4.2, 8.49], [0.17, 0.79, 9.0], [0.14, 5.87, 10.04], [2.5, 2.44, 10.34], [-0.09, 1.54, 11.59], [3.0, 3.24, 13.22], [-0.04, 4.33, 12.96], [0.69, 1.82, 14.05], [2.18, 0.02, 14.98], [-0.22, 0.89, 16.06], [2.1, 4.27, 16.42], [-0.16, 5.2, 17.51], [-0.17, 2.63, 17.98], [2.08, 3.47, 18.99], [2.07, 0.92, 19.45], [-0.19, 1.75, 20.48], [2.06, 5.2, 20.92], [4.69, 3.34, 2.57], [4.73, 5.93, 3.02], [6.98, 5.07, 4.07], [4.71, 1.64, 4.51], [6.97, 0.78, 5.54], [6.98, 3.35, 6.0], [4.71, 2.49, 7.02], [4.71, 5.07, 7.49], [6.97, 4.21, 8.54], [4.7, 0.76, 8.94], [4.65, 5.87, 10.0], [6.93, 2.58, 10.55], [4.66, 1.61, 11.32], [4.81, 4.34, 12.07], [4.6, 1.59, 13.69], [6.66, 2.73, 14.44], [6.64, 0.04, 15.04], [4.32, 0.93, 16.04], [6.6, 4.33, 16.44], [4.34, 5.19, 17.47], [4.34, 2.64, 17.95], [6.6, 3.47, 18.99], [6.6, 0.91, 19.46], [4.33, 1.75, 20.47], [6.59, 5.2, 20.91], [9.22, 3.34, 2.57], [9.26, 5.93, 3.02], [11.51, 5.07, 4.07], [9.24, 1.64, 4.51], [11.5, 0.78, 5.53], [11.5, 3.35, 6.0], [9.23, 2.5, 7.04], [9.22, 5.06, 7.5], [11.49, 4.21, 8.52], [9.21, 0.76, 8.94], [9.23, 5.84, 10.04], [11.54, 2.49, 10.37], [9.01, 1.49, 11.31], [10.53, 3.28, 12.32], [8.65, 4.44, 12.9], [8.89, 1.73, 13.68], [11.28, 2.56, 14.55], [11.16, 0.02, 14.93], [8.9, 0.89, 16.07], [11.16, 4.33, 16.47], [8.87, 5.19, 17.5], [8.87, 2.63, 17.97], [11.13, 3.47, 19.0], [11.13, 0.9, 19.47], [8.86, 1.75, 20.47], [11.12, 5.2, 20.91], [1.13, 3.13, 11.68]]}, "run_times": ["search for forms and paths on the learned potential PET-MAD (143 atoms): 8,962 s on 16 vCPUs (AMD EPYC).", "r²SCAN relaxations of forms, paths and saddles in the DFT code, 12 runs (143 atoms): 11 to 244 s each on one H100.", "force constants on the learned potential PET-MAD, from which DFT's optimiser starts, 11 runs (143 atoms): 34 to 327 s each on 8 vCPUs (AMD EPYC, Intel Xeon).", "search for forms and paths on the learned potential PET-MAD, 13 runs (80 to 143 atoms): 2 to 753 s each on 8 vCPUs (AMD EPYC, Intel Xeon).", "r²SCAN single point, with a search for lower electronic states, in the DFT code, 17 runs (143 to 432 atoms): 27 to 69 s each on one H100.", "PBEsol stresses of the perfect crystal, for its lattice, in the DFT code (3 atoms): 20 s on 16 vCPUs (AMD EPYC).", "PBEsol single point, with a search for lower electronic states, in the DFT code, 8 runs (143 to 432 atoms): 16 to 35 s each on one H100.", "RPBE stresses of the perfect crystal, for its lattice, in the DFT code (3 atoms): 19 s on 16 vCPUs (AMD EPYC).", "RPBE single point, with a search for lower electronic states, in the DFT code, 8 runs (143 to 432 atoms): 17 to 32 s each on one H100.", "r²SCAN single point, with a search for lower electronic states, in the DFT code (144 atoms): 28 s on one H200.", "PBEsol single point, with a search for lower electronic states, in the DFT code (144 atoms): 20 s on one H200.", "RPBE single point, with a search for lower electronic states, in the DFT code (144 atoms): 15 s on one H200.", "r²SCAN relaxations of forms, paths and saddles in the DFT code, 5 runs (80 atoms): 239 to 729 s each on 8 vCPUs (AMD EPYC, AMD EPYC 9755).", "r²SCAN single point, with a search for lower electronic states, in the DFT code, 10 runs (80 to 81 atoms): 231 to 466 s each on 8 vCPUs (AMD EPYC, AMD EPYC 9755).", "PBEsol single point, with a search for lower electronic states, in the DFT code, 5 runs (80 to 81 atoms): 78 to 144 s each on 8 vCPUs (AMD EPYC, AMD EPYC 9755, Intel Xeon).", "RPBE single point, with a search for lower electronic states, in the DFT code, 5 runs (80 to 81 atoms): 77 to 296 s each on 8 vCPUs (AMD EPYC, AMD EPYC 9755).", "r²SCAN relaxation (80 atoms): 88 s on 8 vCPUs (AMD EPYC 9755).", "rev-vdW-DF2 stresses of the perfect crystal, for its lattice, in the DFT code (3 atoms): 36 s on 16 vCPUs (Intel Xeon).", "rev-vdW-DF2 single point, with a search for lower electronic states, in the DFT code, 2 runs (80 to 81 atoms): 112 to 154 s each on 8 vCPUs (AMD EPYC, AMD EPYC 9755).", "r²SCAN relaxation (431 atoms): 16 s on one H100.", "rev-vdW-DF2 single point, with a search for lower electronic states, in the DFT code, 2 runs (431 to 432 atoms): 23 to 34 s each on one H100."]}